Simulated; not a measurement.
{"reaction": "Rh(acac)(CO) + N2H4 → Rh(acac)(NH2)2(CO)", "what": "Oxidative addition in the gas: the metal inserts into the N–NH2 bond of N2H4.", "abbreviations": {"acac": "acetylacetonate, C5H7O2"}, "about": "One reaction of two uncharged molecules in the gas. The first is a precursor for atomic layer or chemical vapour deposition, a fragment of one or the product of its earlier exchanges, and the other a co-reactant, etchant, by-product or radical that it may meet. Such reactions run where doses overlap, and are only analogues of those on a surface. The reaction was listed by rule, so the same pair may react faster in another way, and its molecules may never have been made. Each is taken as a monomer, though some, such as BH3 and many of Al's, dimerise. Formulas show which atoms are joined, and no multiple bonds.", "method": {"program": "PySCF 2.15.1, in Gaussian basis sets with density fitting. Elements beyond Kr have scalar-relativistic core potentials, and lighter ones no relativity.", "search": "The learned potential OrbMol-v2 searched each molecule's shapes, conformers and spins. It sought the path from random guesses with the bonds half made, and by drawing the free molecules together, and followed each saddle down on both sides. Isomers of one complex are taken to interconvert freely.", "structures": "The lowest few forms of each molecule and the lowest path's saddles were relaxed in ωB97X-D3(BJ), in def2-TZVP with def2-SVP on C and H. So were that path's intermediates, and the reactants' complex and the deepest one where the potential binds them by over 34 kJ/mol, in one whole spin. That functional also gave the harmonic vibrations (by finite differences), the dipoles, the Mayer bond orders and the Hirshfeld charges, whose free atoms are spherical, spin-restricted Hartree–Fock ones.", "energies": "Single points on those structures in def2-TZVPD, with no counterpoise correction. ωB97M-V is the main method, and each molecule has the spin that is lowest in it. Open shells are unrestricted, and so is a singlet saddle, pair's complex or molecule with a partly filled d shell, where ωB97X-D3(BJ) finds that lower. Those states were tested for stability only in that functional, from which the others start. The d⁰ molecules of Cr, Ru and Os were tested too, unless a doubt says otherwise, but are taken as open shells only where all four functionals prefer that by 8 kJ/mol or more, since exact exchange favours it. Other singlet molecules are restricted and untested. r²SCAN has no exact exchange, and usually puts barriers too low. Spin–orbit coupling is left out, but for the levels of free O, OH and halogen atoms, which are from separate first-order PBE0 runs in our DFT code.", "thermal_terms": "Ideal gases at 1 bar, of rigid rotors with unscaled harmonic vibrations, each in one conformer. The entropy of modes under about 100 cm⁻¹ is damped by Grimme's formula. All the methods share these terms.", "rates": "Transition-state theory from the free reactants over each saddle, with Eckart's tunnelling. That is in series with their meeting, as hard spheres 5 Å across, and with the products' parting, by detailed balance with such a meeting (or for a single product, with its falling apart at kT/h). They're forward rates, in the limit of high pressure, with any complex in a steady state. An error of 10 kJ/mol changes one eightfold at 300 °C. The shared entropies' error can be tenfold too, and isn't in the spread."}, "known_errors": ["Against measurements on small molecules, ωB97M-V missed three of our five marks. Its reaction enthalpies are off by 7 kJ/mol on average (8%) in 27 cases with no transition metal, which passed, and by 20 (24%) in 14 with one, which missed. Its 16 rates of abstraction are off threefold on average, which passed. Its 12 other rates are off twentyfold, and their changes between like cases by 106%, which missed. The worst are its only two of transition metals: Ti(NMe2)4 with NH3 is ten million times too slow, for no known reason, and Fe(CO)4 with H2, which changes spin, 20,000 times too fast. Its 20 activation energies are off by 7 kJ/mol (42%), which missed. In that order CCSD(T), which lacks that Ti case, is off by 6%, 16%, elevenfold, eightfold and 21%. Four more cases have no calculated rate. Nearly all the rates are of silanes and germanes, and none is of Mo, W, Ru, Rh or Ir, nor of an exchange between centres, a silylation, an addition to an oxo or a transfer of O.", "In 47 random cases with a rate, most of them small, a separate search from other random starts gave one over ten times higher in 1 (2%), by 300,000 times, and over ten times lower in 2.", "DFT refines only the potential's lowest saddle for a stage, unless that fails. "], "molecules": {"Rh(acac)(CO)": {"spin": "singlet", "other_spins_over_it_kJ_mol": {"triplet": {"ωB97M-V": 34.5, "PW6B95-D3(BJ)": 41.9, "PBE0-D3(BJ)": 36.0, "r²SCAN-D4": 41.9}}, "charges_e": ["Rh +0.26"], "dipole_D": 2.96, "symmetry_number": 1}, "N2H4": {"spin": "singlet", "reacting_bonds": ["N–N 1.42 Å, order 1.08"], "charges_e": ["N -0.23"], "dipole_D": 2.04, "symmetry_number": 2}, "Rh(acac)(NH2)2(CO)": {"spin": "singlet", "reacting_bonds": ["Rh–N 1.93 Å, order 1.11", "Rh–N 1.98 Å, order 1.09"], "charges_e": ["Rh +0.51"], "dipole_D": 2.84, "symmetry_number": 1}}, "the_parted_bond_in_the_product": "N–N 3.15 Å, order 0.07", "reaction_enthalpy_at_298_K_kJ_mol": {"ωB97M-V": -106.1, "PW6B95-D3(BJ)": -102.0, "PBE0-D3(BJ)": -106.5, "r²SCAN-D4": -151.2, "range": "49.2 kJ/mol, 42% of their mean size", "signs": "agree"}, "of_which_zero_point_kJ_mol": -1.8, "reaction_entropy_at_298_K_J_mol_K": -160.9, "ωB97M-V_reaction_free_energy_at_1_bar_kJ_mol": {"100 °C": -45.7, "200 °C": -29.4, "300 °C": -13.5, "400 °C": 2.2}, "paths": [{"whole_spin": "singlet", "tries": 264, "path": "The lowest found. A lower one may exist.", "stages": [{"imaginary_mode_cm-1": "1070i", "enthalpy_over_the_free_reactants_at_298_K_kJ_mol": {"ωB97M-V": 49.8, "PW6B95-D3(BJ)": 39.9, "PBE0-D3(BJ)": 36.2, "r²SCAN-D4": -10.0, "range": "59.8 kJ/mol, 176% of their mean size", "signs": "differ"}, "of_which_zero_point_kJ_mol": -5.3, "entropy_at_298_K_J_mol_K": -168.6, "parting": ["N–N 1.94 Å, order 0.58"], "forming": ["Rh–N 1.98 Å, order 0.74", "Rh–N 2.31 Å, order 0.47"], "charge_on_the_first_reactants_atoms_e": -0.01, "spin_on_them": -0.42, "structure_Å": "Rh 0.00 0.00 0.00; C -1.73 -2.30 3.24; H -2.45 -3.13 3.27; H -2.13 -1.46 3.83; H -0.79 -2.62 3.72; C -1.45 -1.84 1.83; O -0.61 -0.88 1.75; C -2.10 -2.46 0.76; H -2.79 -3.26 1.01; C -1.96 -2.14 -0.61; C -2.75 -2.92 -1.63; H -3.39 -3.69 -1.17; H -2.06 -3.40 -2.33; H -3.38 -2.22 -2.21; O -1.22 -1.24 -1.10; C 0.47 0.94 -1.52; O 0.77 1.53 -2.45; N 1.18 1.03 1.20; H 1.87 1.73 0.98; H 0.99 0.97 2.19; N 2.09 -0.63 0.77; H 2.10 -0.94 1.74; H 2.97 -0.17 0.59"}], "lowest_complexes_found": [{"what": "the reactants' complex", "enthalpy_over_the_free_reactants_at_298_K_kJ_mol": {"ωB97M-V": -163.7, "PW6B95-D3(BJ)": -159.5, "PBE0-D3(BJ)": -168.2, "r²SCAN-D4": -180.4, "range": "20.9 kJ/mol, 12% of their mean size", "signs": "agree"}, "entropy_at_298_K_J_mol_K": -167.0, "parting": ["N–N 1.46 Å, order 1.05"], "forming": ["Rh–N 2.99 Å, order 0.04", "Rh–N 2.07 Å, order 0.57"], "charge_on_the_first_reactants_atoms_e": -0.22}]}], "rates": {"°C": [100, 200, 300, 400], "log10_rate_constant_cm3_per_molecule_and_s": {"ωB97M-V": [-21.9, -20.3, -19.3, -18.5], "PW6B95-D3(BJ)": [-20.5, -19.2, -18.4, -17.7], "PBE0-D3(BJ)": [-20.0, -18.8, -18.0, -17.4], "r²SCAN-D4": [-13.8, -13.9, -14.0, -13.9], "range": [8.1, 6.4, 5.3, 4.6]}, "ωB97M-V_log10_chance_per_collision": [-12.5, -11.0, -10.0, -9.2], "ωB97M-V_limited_at_300_°C_by": "a saddle", "ωB97M-V_tunnelling_factor_at_the_highest_saddle": [2.2, 1.6, 1.4, 1.3]}, "doubts": ["A single product has to lose its energy in collisions, so at a reactor's low pressure the rate can be far lower, or the product may fall apart in another way.", "Some of these results are doubtful; see the notes after them."], "notes_on_the_results": {"doubts": ["The singlet saddle mixes spins (⟨S²⟩ is 0.28 in ωB97M-V, for 0), so one determinant describes it poorly, and nothing was projected out."]}, "run_times": ["search over shapes, conformers and spins, with the learned potential OrbMol-v2, 3 runs (6 to 23 atoms): 16 to 141 s each on 4 vCPUs (AMD EPYC, Intel Xeon).", "ωB97X-D3(BJ) relaxations and vibrations, and single points in four functionals, in PySCF (17 atoms): 3,216 s on 8 vCPUs (AMD EPYC).", "ωB97X-D3(BJ) relaxations and vibrations, and single points in four functionals, in PySCF (6 atoms): 35 s on 4 vCPUs (AMD EPYC).", "ωB97X-D3(BJ) relaxations and vibrations, and single points in four functionals, in PySCF (23 atoms): 6,225 s on 16 vCPUs (AMD EPYC).", "search for a reaction's path, with the learned potential OrbMol-v2, 3 runs (23 atoms): 684 to 963 s each on 16 vCPUs (AMD EPYC).", "ωB97X-D3(BJ) saddle search and vibrations, and single points in four functionals, in PySCF (23 atoms): 4,586 s on 16 vCPUs (AMD EPYC).", "ωB97X-D3(BJ) relaxation of a complex, its vibrations, and single points in four functionals, in PySCF (23 atoms): 2,431 s on 16 vCPUs (AMD EPYC)."]}